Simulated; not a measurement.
{"formula": "RaCdF4", "space_group": "Cmc2_1", "property": "effective masses", "method": {"name": "r²SCAN without spin–orbit coupling or phonons, as the bare bands' conductivity masses, averaged over each edge's carriers at 300 K", "program": "The DFT code and BoltzTraP2 26.3.1", "known_error": "In our tests against HSE06 with spin–orbit coupling, r²SCAN's mean masses were 8% off for the electrons of 12 semiconductors and 13% off for the holes of nine, which were mostly too light."}, "notes": ["A carrier's mass is the harmonic mean over directions.", "The distance to the next band is the least at one k-point, among the states within 0.1 eV of the edge.", "Values are capped at 50 mₑ. A heavier mass is only rough, and the interpolation's noise can make it far too light.", "Coordinates of k are in the reciprocal axes of the conventional cell.", "The remaining notes are on the crystal's structure and ground state.", "Nearly all the compounds of Ra from which the hull is built are copies of like elements' compounds, so a missing competing phase is likelier than usual.", "The gap of a halide in r²SCAN is typically 25 to 35% too narrow, by our tests."], "structure": {"cell": {"a": 4.456, "b": 15.838, "c": 6.067}, "sites": [["Ra", "4a", 0, 0.1599, 0], ["Cd", "4a", 0, 0.4151, 0.0428], ["F", "4a", 0, 0.0848, 0.5571], ["F", "4a", 0, 0.2984, 0.2521], ["F", "4a", 0, 0.3241, 0.769], ["F", "4a", 0, 0.4584, 0.4021]], "relaxed_in": "r²SCAN", "starting_structure": "a guess, made by putting other elements into another crystal's structure, with its cell estimated from like compounds, by learned potentials and a fit to DFT's volumes"}, "values": {"electron_mass_mₑ": 0.52, "electron_masses_by_direction_mₑ": {"along c": 0.5, "along a": 0.5, "along b": 0.55}, "electron_density_of_states_mass_mₑ": 0.51, "effective_density_of_conduction_states_at_300_K_per_cm3": 9.1e+18, "conduction_bottom_at": "Γ", "distance_to_the_next_conduction_band_eV": 2.18, "hole_mass_mₑ": 1.9, "hole_masses_by_direction_mₑ": {"along a": 0.67, "along c": 20, "along b": "over 50"}, "hole_density_of_states_mass_mₑ": 8.9, "effective_density_of_valence_states_at_300_K_per_cm3": 6.6e+20, "valence_top_at": "zone-boundary point k = (0.5, 0.5, 0)", "distance_to_the_next_valence_band_eV": 0.0}, "ground_state": {"method": "r²SCAN", "program": "dft", "energy_above_hull_meV_per_atom": 17, "magnetic_order": "none"}, "notes_on_the_results": {"notes": ["Holes, whose edge lies at the zone-boundary point k = (0.5, 0.5, 0): 0.67 mₑ along a, 20.5 along c and 2200 along b, with a harmonic mean of 1.95. Their density-of-states mass, with all bands and valleys, is 8.88 mₑ. At the edge's own wavevector, the next band lies 0.14 eV lower. Among the states within 0.1 eV of the edge, that vertical distance falls to zero."]}, "run_times": {"this_property": ["r²SCAN single point with band energies, 2 runs (12 atoms, 48 k-points): 24 s (bands at 1 k-point) and 41 s (bands at 51 k-points) on 4 vCPUs (Intel Xeon).", "r²SCAN single point with band energies, 4 runs (12 atoms, 48 k-points): from 44 s (bands at 194 k-points) to 79 s (bands at 261 k-points) on 16 vCPUs (Intel Xeon), summing to 4.0 min.", "BoltzTraP2, band interpolation and Boltzmann transport (12 atoms, 4 bands, 466 irreducible k-points): 5 s on 4 vCPUs (Intel Xeon).", "Together these used 69 vCPU-minutes."]}}